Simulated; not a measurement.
{"material": "P2₁/m ZrSe₃(001) on Fm-3m SrSe(100)", "family": "junctions of semiconductors and insulators", "design": {"substrate": "SrSe", "film": "ZrSe3", "fit": 1}, "method": "One abrupt interface between two stoichiometric slabs in vacuum, at 0 K, with the film strained to the substrate. Indices are on the axes of each space group's standard setting. Each crystal was relaxed beforehand in r²SCAN+rVV10 in VASP. The learned potential PET-MAD ranked its faces and endings, and with D3 chose the arrangement, and but for magnetic metals and some other magnets set the film's thinning and inner displacements and each slab's far face, which DFT holds as they are. r²SCAN+rVV10 in our DFT code (PAW, 480 eV, dipole correction) relaxed up to 6 Å on each side of the interface, and the same atoms of each slab alone, for up to three pairs of endings. The values are those of the pair with the highest work of separation less the cost of its two cuts, which is the potential's less what the bare slabs gain in DFT. Band edges are those of the unstrained bulk crystals in HSE06, plus any spin–orbit shift from r²SCAN in VASP, lined up by the atoms' potentials in each slab's middle, and followed to the interface along any field there.", "check_against_measurements": {"summary": "The valence offsets were compared with published measurements on 103 pairs, whatever face was measured, and the conduction offsets on 40, many of them derived from measured gaps. They were 0.91 and 0.93 eV off (root mean square). Half of the valence offsets were within 0.38 eV, but 19 missed by over 1 eV, and the worst by 3.9 eV. Sorted afterwards, those with a face that is said to be made neutral by a partly filled plane, or with a warning of a field, did no better than predicting no change, and those with a gap of over 6 eV were about 1.2 eV off. The work and the dipole are unchecked. About a fifth of the library was added after this comparison: most of its magnets, ordered alloys and semimetals, every crystal of over 24 atoms, and those with Pr, Nd or a noble gas.", "properties": {"valence offset": {"bar": "missed, with a mean error in a change of 0.92 eV, against a bar of 0.35 and 1.76 for predicting no change", "least_change_taken_as_resolved": "0.95 eV"}, "conduction offset": {"bar": "missed, with a mean error in a change of 0.70 eV, against a bar of 0.35 and 1.42 for predicting no change", "least_change_taken_as_resolved": "0.95 eV"}}}, "known_limit": "Our DFT code often warns that a k-mesh, which is shifted off Γ, lacks the crystal's symmetry. For 107 bulk crystals with that warning, the HSE06 gaps were within 0.1 eV of VASP's. Its effect on the slabs is untested.", "warnings": ["Nothing tests how far the two crystals would react in time, or whether this interface could be grown. Other faces, endings or oxygen contents can give very different values."], "substrate": {"formula": "SrSe", "space_group": "Fm-3m", "lattice_lengths_A": [6.251, 6.251, 6.251], "face": "(100)", "cells_in_the_ending": 1, "outer_planes_before_relaxing": "SrSe, SrSe at 3.1 Å", "on_the_relaxed_bare_face": "each element's outermost atom lies at a depth of 0.0 Å for Se and 0.1 Å for Sr", "hse06_gap_eV": 2.94, "r2scan_rvv10_gap_without_spin_orbit_coupling_eV": 2.6, "spin_orbit_coupling_included": true, "bare_ionisation_energy_eV": 4.91, "bare_electron_affinity_eV": 1.97}, "film": {"formula": "ZrSe3", "space_group": "P2_1/m", "lattice_lengths_A": [5.418, 3.761, 9.544], "face": "(001)", "cells_in_the_ending": 1, "outer_planes_before_relaxing": "Se₂, Zr at 1.7 Å, Se at 2.6 Å", "on_the_relaxed_bare_face": "each element's outermost atom lies at a depth of 0.0 Å for Se and 1.7 Å for Zr", "note": "The lattice lengths are the unstrained crystal's, and the bare levels the strained film's.", "hse06_gap_eV": 0.95, "r2scan_rvv10_gap_without_spin_orbit_coupling_eV": 0.56, "spin_orbit_coupling_included": true, "bare_ionisation_energy_eV": 5.63, "bare_electron_affinity_eV": 4.68}, "fit": "6 cells of ZrSe₃(001) on 6 of SrSe(100), with [1-20] along [011], in 117.2 Å² and 216 atoms; the film is strained by +0.7% and −4.8% in the plane and +1.9% along its normal", "values": {"valence_offset_eV": -0.43, "conduction_offset_eV": -2.42, "work_of_separation_J_per_m2": 0.34, "shortest_distance_across_A": 3.38, "interface_dipole_eV": 0.29, "alignment": "staggered (type II), with the lower conduction edge in ZrSe₃ and the higher valence edge in SrSe"}, "standard_errors": {}, "definitions": {"valence_offset_eV": "The film's valence edge less the substrate's.", "conduction_offset_eV": "The film's conduction edge less the substrate's.", "work_of_separation_J_per_m2": "The energy to part the interface into two relaxed slabs, with the film still strained.", "shortest_distance_across_A": "The shortest distance between an atom of the substrate and one of the film.", "interface_dipole_eV": "How far joining raises the film's levels against the substrate's, from where a common vacuum level puts them."}, "search": ["the learned potential PET-MAD, with D3's dispersion, relaxed 32 placings, and has a work of separation of 0.43 J/m² for this one", "SrSe ends, before relaxing and in one cell of its face, in SrSe, SrSe at 3.1 Å", "ZrSe₃ ends, before relaxing and in one cell of its face, in Se₂, Zr at 1.7 Å, Se at 2.6 Å"], "other_endings": [], "bonding": "shortest distance across 3.38 Å (Se–Sr, the film's atom first); contacts within 1.17 times their covalent radii and 0.7 Å of both atoms' shortest: Se–Sr 3.4 per nm² at 3.38–3.55 Å", "structure": {"cell_A": [[8.84, 0.0, 0.0], [0.0, 13.261, 0.0], [0.0, 0.0, 60.48]], "symbols": "Sr Se Sr Se Sr Se Sr Se Sr Se Sr Se Sr Se Sr Se Sr Se Sr Se Sr Se Sr Se Sr Se Sr Se Sr Se Sr Se Sr Se Sr Se Sr Se Sr Se Sr Se Sr Se Sr Se Sr Se Sr Se Sr Se Sr Se Sr Se Sr Se Sr Se Sr Se Sr Se Sr Se Sr Se Sr Se Sr Se Se Se Zr Se Se Zr Se Se Se Se Zr Se Se Zr Se Se Se Se Zr Se Se Zr Se Se Se Se Zr Se Se Zr Se Se Se Se Zr Se Se Zr Se Se Se Se Zr Se Se Zr Se Se Se Se Zr Se Se Zr Se Se Se Se Zr Se Se Zr Se Se Se Se Zr Se Se Zr Se Se Se Se Zr Se Se Zr Se Se Se Se Zr Se Se Zr Se Se Se Se Zr Se Se Zr Se Se Se Se Zr Se Se Zr Se Se Se Se Zr Se Se Zr Se Se Se Se Zr Se Se Zr Se Se Se Se Zr Se Se Zr Se Se Se Se Zr Se Se Zr Se Se Se Se Zr Se Se Zr Se Se", "substrate_atoms": 72, "positions_from_the_learned_potential_A": [[2.21, 2.21, 7.98], [0.0, 0.0, 7.9], [0.0, 0.0, 11.02], [2.21, 2.21, 11.05], [2.21, 2.21, 14.16], [0.0, 0.0, 14.16], [0.0, 0.0, 17.28], [2.21, 2.21, 17.28], [2.21, 2.2, 20.45], [8.84, 13.26, 20.4], [8.83, 13.25, 23.59], [2.23, 2.21, 23.49], [2.21, 6.63, 7.98], [0.0, 4.42, 7.9], [0.0, 4.43, 11.02], [2.21, 6.63, 11.05], [2.21, 6.63, 14.16], [0.0, 4.42, 14.16], [0.0, 4.42, 17.28], [2.21, 6.63, 17.28], [2.21, 6.63, 20.43], [0.0, 4.42, 20.37], [0.01, 4.42, 23.51], [2.2, 6.63, 23.46], [2.21, 11.05, 7.98], [0.0, 8.84, 7.9], [0.0, 8.85, 11.02], [2.21, 11.05, 11.05], [2.21, 11.05, 14.16], [0.0, 8.84, 14.16], [0.0, 8.84, 17.28], [2.21, 11.05, 17.28], [2.21, 11.05, 20.45], [8.84, 8.84, 20.39], [0.0, 8.84, 23.56], [2.2, 11.04, 23.47], [6.63, 2.21, 7.98], [4.42, 0.0, 7.9], [4.43, 0.0, 11.02], [6.63, 2.21, 11.05], [6.63, 2.21, 14.16], [4.42, 0.0, 14.16], [4.42, 0.0, 17.28], [6.63, 2.21, 17.28], [6.63, 2.2, 20.43], [4.42, 13.26, 20.4], [4.42, 13.25, 23.6], [6.64, 2.22, 23.45], [6.63, 6.63, 7.98], [4.42, 4.42, 7.9], [4.43, 4.43, 11.02], [6.63, 6.63, 11.05], [6.63, 6.63, 14.16], [4.42, 4.42, 14.16], [4.42, 4.42, 17.28], [6.63, 6.63, 17.28], [6.63, 6.63, 20.42], [4.42, 4.42, 20.37], [4.42, 4.42, 23.51], [6.63, 6.62, 23.43], [6.63, 11.05, 7.98], [4.42, 8.84, 7.9], [4.43, 8.85, 11.02], [6.63, 11.05, 11.05], [6.63, 11.05, 14.16], [4.42, 8.84, 14.16], [4.42, 8.84, 17.28], [6.63, 11.05, 17.28], [6.63, 11.05, 20.46], [4.42, 8.84, 20.39], [4.42, 8.83, 23.57], [6.62, 11.04, 23.52], [4.25, 7.3, 52.58], [2.73, 9.86, 52.57], [3.48, 11.9, 50.92], [4.96, 9.69, 49.91], [2.01, 10.79, 48.91], [3.49, 8.58, 47.9], [4.23, 10.6, 46.25], [5.69, 8.77, 46.23], [1.96, 10.68, 42.94], [3.43, 8.87, 42.92], [4.16, 10.89, 41.26], [5.63, 8.67, 40.27], [2.69, 9.79, 39.25], [4.16, 7.57, 38.26], [4.9, 9.59, 36.6], [3.41, 12.19, 36.59], [2.63, 9.68, 33.29], [4.1, 7.86, 33.27], [4.83, 9.88, 31.62], [3.35, 12.1, 30.6], [3.36, 8.78, 29.6], [1.89, 10.99, 28.59], [5.65, 8.55, 26.83], [4.1, 11.07, 27.01], [4.25, 0.67, 52.58], [2.73, 3.23, 52.57], [3.48, 5.27, 50.92], [4.96, 3.06, 49.91], [2.01, 4.16, 48.91], [3.49, 1.95, 47.9], [4.23, 3.97, 46.25], [5.69, 2.14, 46.23], [1.96, 4.05, 42.94], [3.43, 2.24, 42.92], [4.16, 4.26, 41.26], [5.63, 2.04, 40.27], [2.69, 3.15, 39.25], [4.16, 0.94, 38.26], [4.9, 2.96, 36.6], [3.41, 5.56, 36.59], [2.63, 3.05, 33.29], [4.1, 1.23, 33.27], [4.83, 3.25, 31.62], [3.36, 5.45, 30.62], [3.36, 2.14, 29.61], [1.89, 4.35, 28.62], [5.56, 2.06, 27.07], [4.02, 4.58, 26.83], [7.19, 9.51, 52.58], [5.68, 12.07, 52.57], [6.43, 0.85, 50.92], [7.91, 11.9, 49.91], [4.96, 13.0, 48.91], [6.43, 10.79, 47.9], [7.18, 12.81, 46.25], [8.64, 10.98, 46.23], [4.91, 12.89, 42.94], [6.38, 11.08, 42.92], [7.11, 13.1, 41.26], [8.58, 10.88, 40.27], [5.63, 12.0, 39.25], [7.1, 9.78, 38.26], [7.85, 11.8, 36.6], [6.36, 1.14, 36.59], [5.58, 11.89, 33.29], [7.05, 10.07, 33.27], [7.78, 12.09, 31.62], [6.31, 1.03, 30.61], [6.31, 10.99, 29.61], [4.84, 13.19, 28.61], [8.53, 10.91, 27.03], [6.95, 0.16, 26.82], [7.19, 2.88, 52.58], [5.68, 5.44, 52.57], [6.43, 7.48, 50.92], [7.91, 5.27, 49.91], [4.96, 6.37, 48.91], [6.43, 4.16, 47.9], [7.18, 6.18, 46.25], [8.64, 4.35, 46.23], [4.91, 6.26, 42.94], [6.38, 4.45, 42.92], [7.11, 6.47, 41.26], [8.58, 4.25, 40.27], [5.63, 5.36, 39.25], [7.1, 3.15, 38.26], [7.85, 5.17, 36.6], [6.36, 7.77, 36.59], [5.58, 5.26, 33.29], [7.05, 3.44, 33.27], [7.78, 5.46, 31.62], [6.31, 7.69, 30.61], [6.31, 4.36, 29.61], [4.84, 6.57, 28.64], [8.61, 4.15, 26.83], [7.05, 6.66, 27.09], [1.3, 11.72, 52.58], [8.63, 1.02, 52.57], [0.54, 3.06, 50.92], [2.01, 0.85, 49.91], [7.91, 1.95, 48.91], [0.54, 13.0, 47.9], [1.28, 1.76, 46.25], [2.74, 13.19, 46.23], [7.85, 1.84, 42.94], [0.49, 0.03, 42.92], [1.22, 2.05, 41.26], [2.69, 13.1, 40.27], [8.58, 0.94, 39.25], [1.21, 11.99, 38.26], [1.95, 0.75, 36.6], [0.47, 3.35, 36.59], [8.52, 0.84, 33.29], [1.16, 12.28, 33.27], [1.89, 1.04, 31.62], [0.41, 3.26, 30.61], [0.42, 13.19, 29.6], [7.77, 2.15, 28.62], [2.74, 13.01, 26.81], [1.14, 2.22, 27.09], [1.3, 5.09, 52.58], [8.63, 7.65, 52.57], [0.54, 9.69, 50.92], [2.01, 7.48, 49.91], [7.91, 8.58, 48.91], [0.54, 6.37, 47.9], [1.28, 8.39, 46.25], [2.74, 6.56, 46.23], [7.85, 8.47, 42.94], [0.49, 6.66, 42.92], [1.22, 8.68, 41.26], [2.69, 6.46, 40.27], [8.58, 7.58, 39.25], [1.21, 5.36, 38.26], [1.95, 7.38, 36.6], [0.47, 9.98, 36.59], [8.52, 7.47, 33.29], [1.16, 5.65, 33.27], [1.89, 7.67, 31.62], [0.43, 9.88, 30.59], [0.41, 6.57, 29.61], [7.77, 8.79, 28.6], [2.62, 6.48, 27.11], [1.04, 8.97, 26.8]], "relaxed_positions_A": [[2.21, 2.21, 7.98], [0.0, 0.0, 7.9], [0.0, 0.0, 11.02], [2.21, 2.21, 11.05], [2.21, 2.21, 14.16], [0.0, 0.0, 14.16], [0.0, 0.0, 17.28], [2.21, 2.21, 17.28], [2.21, 2.2, 20.42], [8.84, 13.26, 20.42], [8.83, 13.25, 23.52], [2.22, 2.2, 23.52], [2.21, 6.63, 7.98], [0.0, 4.42, 7.9], [0.0, 4.43, 11.02], [2.21, 6.63, 11.05], [2.21, 6.63, 14.16], [0.0, 4.42, 14.16], [0.0, 4.42, 17.28], [2.21, 6.63, 17.28], [2.21, 6.63, 20.41], [0.0, 4.42, 20.39], [0.0, 4.41, 23.47], [2.21, 6.63, 23.51], [2.21, 11.05, 7.98], [0.0, 8.84, 7.9], [0.0, 8.85, 11.02], [2.21, 11.05, 11.05], [2.21, 11.05, 14.16], [0.0, 8.84, 14.16], [0.0, 8.84, 17.28], [2.21, 11.05, 17.28], [2.21, 11.05, 20.42], [8.84, 8.84, 20.41], [0.0, 8.84, 23.5], [2.2, 11.04, 23.51], [6.63, 2.21, 7.98], [4.42, 0.0, 7.9], [4.43, 0.0, 11.02], [6.63, 2.21, 11.05], [6.63, 2.21, 14.16], [4.42, 0.0, 14.16], [4.42, 0.0, 17.28], [6.63, 2.21, 17.28], [6.63, 2.2, 20.41], [4.42, 13.26, 20.42], [4.42, 13.25, 23.53], [6.64, 2.21, 23.5], [6.63, 6.63, 7.98], [4.42, 4.42, 7.9], [4.43, 4.43, 11.02], [6.63, 6.63, 11.05], [6.63, 6.63, 14.16], [4.42, 4.42, 14.16], [4.42, 4.42, 17.28], [6.63, 6.63, 17.28], [6.63, 6.63, 20.41], [4.42, 4.42, 20.39], [4.42, 4.41, 23.47], [6.63, 6.62, 23.5], [6.63, 11.05, 7.98], [4.42, 8.84, 7.9], [4.43, 8.85, 11.02], [6.63, 11.05, 11.05], [6.63, 11.05, 14.16], [4.42, 8.84, 14.16], [4.42, 8.84, 17.28], [6.63, 11.05, 17.28], [6.63, 11.05, 20.43], [4.42, 8.84, 20.41], [4.42, 8.85, 23.51], [6.62, 11.04, 23.54], [4.25, 7.3, 52.55], [2.73, 9.86, 52.55], [3.48, 11.9, 50.9], [4.96, 9.69, 49.88], [2.01, 10.79, 48.88], [3.49, 8.59, 47.88], [4.23, 10.61, 46.22], [5.69, 8.78, 46.21], [1.96, 10.69, 42.92], [3.43, 8.88, 42.89], [4.16, 10.89, 41.24], [5.63, 8.68, 40.25], [2.69, 9.79, 39.23], [4.16, 7.58, 38.23], [4.9, 9.6, 36.57], [3.41, 12.19, 36.56], [2.63, 9.68, 33.27], [4.1, 7.87, 33.24], [4.83, 9.88, 31.59], [3.36, 12.1, 30.59], [3.36, 8.78, 29.58], [1.89, 10.99, 28.57], [5.62, 8.55, 26.84], [4.11, 11.1, 26.99], [4.25, 0.67, 52.55], [2.73, 3.23, 52.55], [3.48, 5.27, 50.9], [4.96, 3.06, 49.88], [2.01, 4.16, 48.88], [3.49, 1.96, 47.88], [4.23, 3.97, 46.22], [5.69, 2.15, 46.21], [1.96, 4.06, 42.92], [3.43, 2.24, 42.89], [4.16, 4.26, 41.24], [5.63, 2.05, 40.25], [2.69, 3.16, 39.23], [4.16, 0.95, 38.23], [4.9, 2.97, 36.57], [3.41, 5.56, 36.56], [2.63, 3.05, 33.27], [4.1, 1.24, 33.24], [4.83, 3.25, 31.59], [3.36, 5.45, 30.61], [3.36, 2.15, 29.58], [1.89, 4.36, 28.59], [5.56, 2.04, 27.02], [4.04, 4.59, 26.83], [7.19, 9.51, 52.55], [5.68, 12.07, 52.55], [6.43, 0.85, 50.9], [7.91, 11.9, 49.88], [4.96, 13.0, 48.88], [6.43, 10.8, 47.88], [7.18, 12.82, 46.22], [8.64, 10.99, 46.21], [4.91, 12.9, 42.92], [6.38, 11.09, 42.89], [7.11, 13.1, 41.24], [8.58, 10.89, 40.25], [5.63, 12.0, 39.23], [7.1, 9.79, 38.23], [7.85, 11.81, 36.57], [6.36, 1.14, 36.56], [5.58, 11.89, 33.27], [7.05, 10.08, 33.24], [7.78, 12.09, 31.59], [6.31, 1.03, 30.6], [6.31, 10.99, 29.58], [4.84, 13.19, 28.57], [8.52, 10.89, 27.0], [7.0, 0.16, 26.84], [7.19, 2.88, 52.55], [5.68, 5.44, 52.55], [6.43, 7.48, 50.9], [7.91, 5.27, 49.88], [4.96, 6.37, 48.88], [6.43, 4.17, 47.88], [7.18, 6.18, 46.22], [8.64, 4.36, 46.21], [4.91, 6.27, 42.92], [6.38, 4.45, 42.89], [7.11, 6.47, 41.24], [8.58, 4.26, 40.25], [5.63, 5.37, 39.23], [7.1, 3.16, 38.23], [7.85, 5.18, 36.57], [6.36, 7.77, 36.56], [5.58, 5.26, 33.27], [7.05, 3.45, 33.24], [7.78, 5.46, 31.59], [6.31, 7.69, 30.6], [6.31, 4.36, 29.58], [4.84, 6.57, 28.6], [8.58, 4.15, 26.83], [7.06, 6.68, 27.06], [1.3, 11.72, 52.55], [8.63, 1.02, 52.55], [0.54, 3.06, 50.9], [2.01, 0.85, 49.88], [7.91, 1.95, 48.88], [0.54, 13.01, 47.88], [1.28, 1.76, 46.22], [2.74, 13.2, 46.21], [7.85, 1.85, 42.92], [0.49, 0.03, 42.89], [1.22, 2.05, 41.24], [2.69, 13.1, 40.25], [8.58, 0.95, 39.23], [1.21, 12.0, 38.23], [1.95, 0.76, 36.57], [0.47, 3.35, 36.56], [8.52, 0.84, 33.27], [1.16, 12.29, 33.24], [1.89, 1.04, 31.59], [0.41, 3.26, 30.6], [0.41, 13.2, 29.58], [7.77, 2.15, 28.59], [2.68, 12.99, 26.84], [1.16, 2.25, 27.05], [1.3, 5.09, 52.55], [8.63, 7.65, 52.55], [0.54, 9.69, 50.9], [2.01, 7.48, 49.88], [7.91, 8.58, 48.88], [0.54, 6.38, 47.88], [1.28, 8.4, 46.22], [2.74, 6.57, 46.21], [7.85, 8.48, 42.92], [0.49, 6.66, 42.89], [1.22, 8.68, 41.24], [2.69, 6.47, 40.25], [8.58, 7.58, 39.23], [1.21, 5.37, 38.23], [1.95, 7.39, 36.57], [0.47, 9.98, 36.56], [8.52, 7.47, 33.27], [1.16, 5.66, 33.24], [1.89, 7.67, 31.59], [0.42, 9.88, 30.59], [0.41, 6.57, 29.59], [7.78, 8.79, 28.58], [2.61, 6.47, 27.07], [1.09, 8.98, 26.83]], "largest_force_eV_per_A": 0.026}, "run_times": ["structure search with the learned potential PET-MAD and D3 (216 atoms): 204 s on 16 vCPUs (AMD EPYC).", "r²SCAN+rVV10 potentials and edges of a bulk crystal in our DFT code, 2 runs (2 to 8 atoms): 7 to 10 s each on 16 vCPUs (AMD EPYC, Intel Xeon).", "HSE06 band edges of a bulk crystal in our DFT code, 2 runs (2 to 8 atoms): 6 to 9 s each on 16 vCPUs (AMD EPYC).", "r²SCAN+rVV10 relaxation of a slab in our DFT code, 3 runs (72 to 216 atoms): 56 to 2,735 s each on 16 vCPUs (AMD EPYC, Intel Xeon).", "r²SCAN+rVV10 single point of a slab in our DFT code (216 atoms): 662 s on 60 vCPUs (Intel Xeon).", "r²SCAN+rVV10 single point of a slab in our DFT code, 2 runs (72 to 144 atoms): 58 to 368 s each on 16 vCPUs (AMD EPYC, Intel Xeon)."]}